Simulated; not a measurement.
{"material": "P-3m1 SbTe(0001) on R-3m Bi₂Te₃(0001)", "family": "junctions of semiconductors and insulators", "design": {"substrate": "Bi2Te3", "film": "SbTe", "fit": 1}, "method": "Our DFT code. r²SCAN+rVV10 with PAW at 480 eV and a dipole correction, on two stoichiometric slabs that meet at one interface, in vacuum. A metal's slab is about 12 Å thick, and another's about 18 to 22 Å, or less in the densest crystals. The learned potential PET-MAD, with D3, thins the strained film, relaxes each slab's far face, and searches the placings of a few stored endings. It moves a magnetic metal, and some other magnets, only as a whole, and those thin as a usual metal does. For up to three pairs of endings, DFT then relaxes up to 6 Å on each side of the interface, with the rest of the film rigid, and the same atoms of each slab alone. The values are those of the pair with the highest work of separation less the cost of its two cuts, which is the potential's less what the bare slabs gain in DFT. Band edges are the unstrained bulk crystals' in HSE06, plus spin–orbit shifts from r²SCAN in VASP where an element is as heavy as Cu (in a magnet, only with Se, Br, Te or I). They are lined up by the atoms' potentials in each slab's middle, and followed to the interface along any field there. Where a metal's carriers enter r²SCAN's own bands, they are read just behind the relaxed atoms. The crystals were relaxed once beforehand in VASP's r²SCAN+rVV10, and PET-MAD ranked their faces.", "check_against_measurements": {"summary": "The valence offsets were compared with published measurements on 103 pairs, whatever face was measured, and the conduction offsets on 40, many of them derived from measured gaps. They were 0.91 and 0.93 eV off (root mean square). Half of the valence offsets were within 0.38 eV, but 19 missed by over 1 eV, and the worst by 3.9 eV. Sorted afterwards, those with a face that is said to be made neutral by a partly filled plane, or with a warning of a field, did no better than predicting no change, and those with a gap of over 6 eV were about 1.2 eV off. The work and the dipole are unchecked. About a fifth of the library was added after this comparison: most of its magnets, ordered alloys and semimetals, every crystal of over 24 atoms, and those with Pr, Nd or a noble gas.", "properties": {"valence offset": {"bar": "missed, with a mean error in a change of 0.92 eV, against a bar of 0.35 and 1.76 for predicting no change", "least_change_taken_as_resolved": "0.95 eV"}, "conduction offset": {"bar": "missed, with a mean error in a change of 0.70 eV, against a bar of 0.35 and 1.42 for predicting no change", "least_change_taken_as_resolved": "0.95 eV"}}}, "known_limit": "Our DFT code often warns that a k-mesh, which is shifted off Γ, lacks the crystal's symmetry. For 107 bulk crystals with that warning, the HSE06 gaps were within 0.1 eV of VASP's. Its effect on the slabs is untested.", "no_result": "The band edges of bulk SbTe couldn't be calculated, so no DFT was run on the interface. The electrons did not reach self-consistency.", "run_times": ["structure search with the learned potential PET-MAD and D3 (27 atoms): 77 s on 16 vCPUs (AMD EPYC).", "r²SCAN+rVV10 potentials and edges of a bulk crystal in our DFT code, 2 runs (5 to 12 atoms): 6 to 7 s each on 16 vCPUs (AMD EPYC).", "HSE06 band edges of a bulk crystal in our DFT code, 2 runs (5 to 12 atoms): 10 to 38 s each on 16 vCPUs (AMD EPYC)."]}